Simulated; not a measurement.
{"property": "local vibrational modes of a defect", "host": "rutile SnO₂", "formula": "SnO2", "defect": "an interstitial O", "symbol": "O_i", "charge": "0", "space_group_of_the_host": "P4_2/mnm", "series": ["Local modes of an interstitial atom in rutile SnO₂", "Local modes of O_i in rutile SnO₂, by charge", "Local modes of O_i(0) across hosts"], "method": "Every value is calculated by DFT, and not measured, in the plane-wave PAW program VASP 6.6.1, and is in the meta-GGA r²SCAN unless it's under another method's name. The cell has 72 sites, on the lattice of r²SCAN in our DFT code, with one mean-value k-point, a cutoff of 500 eV and the PAW files O_GW_new and Sn_d. Each run began with a rough one in PBEsol. The form and spin that it starts from were the lowest at this charge in HSE06, in a search of many sites, shapes and spins in our DFT code, in which this charge is stable for some Fermi levels. That leaves out states whose carrier spreads into the host's bands. Such a search misses a lower form in about 4% of cases. r²SCAN relaxed that start, and moved the light atom (O#1) by ±0.02 Å along three axes. The other force constants began as the perfect supercell's in r²SCAN, with guessed springs for new bonds. Those that a local mode needs were then calculated, by further moves along it, until at least 95% of it lay along calculated moves. That analysis is by our own code. To compare methods, the screened hybrid HSE06 and the GGAs PBEsol and RPBE were each set to relax the defect in that cell, and to move it there along the highest of those modes, up to three (only the highest of a degenerate set), allowing for a small change in their shape. All keep that one lattice. Each method's own would change its values. There is no dispersion term, spin–orbit coupling, temperature or zero-point expansion of the lattice.", "lab_check": "For modes of heavier atoms, r²SCAN passed a check against 45 measured lines in semiconductors, with none in an oxide. It found no mode for one. Its harmonic values of the rest were 2.0% off on average and 9% at worst, and its changes between defects in one host were 8% off, with the right sign in 269 of the 270 that were over 3%. HSE06 was about 2% off, and PBEsol and RPBE 3 to 4% too low. Over both H and heavier atoms, 45 isotope shifts were 4.6% off. Most of the measured lines were read in abstracts, reviews and tables, and no mode in a gap of the host's bands was among them.", "known_error": "In 95 defects in oxides, nitrides and other crystals with wide gaps, a cell of about twice this size changed local modes by 0.5% on average and 2.6% at most, but for one that relaxed otherwise. A 2×2×2 k-mesh changed those of about 120 defects by 0.2% on average and 3% at most. Harder PAW files at 950 eV changed 115 defects' modes by 0.5% on average and 7% at most. Moving every atom changed three defects' by at most 0.2%. A mode near a band's edge can count as local in one cell and not in another, and one can be missed if it's weakly localised, above all in a gap, or if it lies mostly on a displaced neighbour. Under 1,000 cm⁻¹ HSE06's values, which come from its forces, are now and then rough. ", "definitions": "A local mode here lies outside the perfect crystal's phonon bands (over 1% above their top, or in a gap and 2.5% clear of them), and has at least 30% of its kinetic energy on the light atoms and their neighbours. The defect's other atoms may have modes of their own, which are given apart, and only where they were calculated and lie over 2% above the bands. The point group is that of the atoms within about 3 Å of the defect, to 0.05 Å. Modes that it makes degenerate are given as one, at their mean, since the cell's shape and its k-points can split them, and can lower the point group too. Wavenumbers are harmonic unless they're called anharmonic, and are for each element's commonest isotope. Whether a mode shows in infrared absorption or Raman scattering isn't calculated. A light atom's force constants and own wavenumbers are with every other atom held, along its three principal axes, and aren't lines of a spectrum. Its quartiles are those of the wavenumbers among which its kinetic energy along that axis is shared once all atoms move. Inside the host's bands these are rough, since they rest mostly on the perfect crystal's force constants, and are no sharp lines. A small v is a vacancy.", "notes": ["The perfect host's force constants were calculated with the PAW file Sn_d_GW in place of Sn_d."], "structure_in_r²SCAN": {"shape": "One O lies 0.76 Å from a 3-fold site of O, with 1 O at 1.49 Å and 2 Sn at 2.04 to 2.20 Å.", "point_group": "C2", "atoms_Å": {"O#1": "0.000 0.000 0.000", "O#2": "-0.854 0.846 0.887", "Sn#3": "0.658 1.481 -1.239", "Sn#4": "-1.898 -1.028 0.445"}, "largest_force_left_eV/Å": 0.009}, "electrons_in_r²SCAN": {"net_spin_μB": 0, "least_gap_within_one_spin_at_the_k_point_eV": 2.91, "energies_of_other_net_spins_above_it_unrelaxed_eV": {"2 μB": 2.96}}, "top_of_the_host's_phonon_bands_in_r²SCAN": "774 cm⁻¹, from the force constants of a perfect cell of 120 sites. Those lack the long-range field of the longest longitudinal optical waves, which may lie higher, or in a gap. Without that field a gap among the optical bands can also close, and a mode in it then isn't listed.", "local_modes": [{"r²SCAN_wavenumber_cm⁻¹": 920, "degeneracy": 1, "lies": "19% above the host's phonon bands", "motion": "It mainly stretches O#2–O#1.", "shares_of_its_kinetic_energy": {"O#1": 0.49, "O#2": 0.49}, "moves_for_a_longest_of_1": {"O#1": "0.59 -0.42 -0.69", "O#2": "-0.42 0.59 0.69"}, "changes_of_bonds_with_those_moves": {"O#1–O#2": 1.97, "O#1–Sn#3": -0.31, "O#1–Sn#4": 0.47}, "direction_of_O#1's_move": "46° from the c axis", "isotopes_in_r²SCAN": [{"change": "¹⁸O in place of ¹⁶O at O#1", "wavenumber_cm⁻¹": 894, "shift_cm⁻¹": -25.5}, {"change": "¹⁸O in place of ¹⁶O at O#2", "wavenumber_cm⁻¹": 894, "shift_cm⁻¹": -25.5}], "by_method_cm⁻¹": {"r²SCAN": 920, "HSE06": 1017, "PBEsol": 887, "RPBE": 861}, "methods'_range_as_%_of_their_mean": 16.9}], "light_atoms_in_r²SCAN": [{"atom": "O#1", "neighbours_Å": {"O#2": 1.494, "Sn#3": 2.04, "Sn#4": 2.204}, "principal_axes": [{"axis": "0.57 -0.36 -0.73", "force_constant_eV/Å²": 27.2, "own_wavenumber_cm⁻¹": 680, "quartiles_cm⁻¹": [240, 660, 920]}, {"axis": "-0.21 -0.93 0.30", "force_constant_eV/Å²": 14.7, "own_wavenumber_cm⁻¹": 500, "quartiles_cm⁻¹": [450, 490, 570]}, {"axis": "0.79 0.02 0.61", "force_constant_eV/Å²": 4.97, "own_wavenumber_cm⁻¹": 291, "quartiles_cm⁻¹": [210, 270, 330]}]}], "bonds_by_method_Å": {"O#1–O#2": {"r²SCAN": 1.494, "HSE06": 1.455, "PBEsol": 1.495, "RPBE": 1.517}}, "host_crystal": {"primitive_cell_Å": ["0.0000 0.0000 3.2007", "4.7596 0.0000 0.0000", "0.0000 4.7596 0.0000"], "supercell_matrices": {"72 sites": [[-3, 0, 0], [1, -2, 0], [0, 1, 2]]}}, "run_times": ["r²SCAN relaxation, force constants and local modes, in VASP, in the small cell (73 atoms): 2,627 s on 16 vCPUs (Intel Xeon).", "HSE06 relaxation and displacements, in VASP, in the small cell (73 atoms): 1,271 s on 32 vCPUs (AMD EPYC).", "PBEsol relaxation and displacements, in VASP, in the small cell (73 atoms): 825 s on 16 vCPUs (AMD EPYC).", "RPBE relaxation and displacements, in VASP, in the small cell (73 atoms): 362 s on 16 vCPUs (AMD EPYC).", "r²SCAN single point at another spin, in VASP, in the small cell (73 atoms): 167 s on 16 vCPUs (AMD EPYC)."]}